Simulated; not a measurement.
{"series": "Reactions of SiH2Cl2 in the gas: exchange at Si–H", "what_changes": "the other molecule", "about": "These values are gathered from the members' own records, and the series may have further members that aren't given here. A pair of members is compared in the methods that have both. The methods disagree on it if two put it in opposite orders, each by more than any stated margin, and it's otherwise too close to tell if one is within that margin. Signs are counted likewise. A percentage is null where the mean size is within the margin. Agreement between methods doesn't show that they're right.", "quantities": [{"quantity": "the reaction's enthalpy at 298 K, in kJ/mol", "methods_and_checks": ["Single points in def2-TZVPD in PySCF, on ωB97X-D3(BJ) structures (or in a few cases ωB97X-V's) that the learned potential OrbMol-v2 proposed, with harmonic thermal terms. Each is one reaction of free molecules in the gas, which was listed by rule, and the pair may react faster in another way. Against measurements on small molecules, ωB97M-V missed three of our five marks. Its reaction enthalpies are off by 7 kJ/mol on average (8%) in 27 cases with no transition metal, which passed, and by 20 (24%) in 14 with one, which missed. Its 16 rates of abstraction are off threefold on average, which passed. Its 12 other rates are off twentyfold, and their changes between like cases by 106%, which missed. The worst are its only two of transition metals: Ti(NMe2)4 with NH3 is ten million times too slow, for no known reason, and Fe(CO)4 with H2, which changes spin, 20,000 times too fast. Its 20 activation energies are off by 7 kJ/mol (42%), which missed. In that order CCSD(T), which lacks that Ti case, is off by 6%, 16%, elevenfold, eightfold and 21%. Four more cases have no calculated rate. Nearly all the rates are of silanes and germanes, and none is of Mo, W, Ru, Rh or Ir, nor of an exchange between centres, a silylation, an addition to an oxo or a transfer of O."], "members": [{"member": "SiH2Cl2 + (CH3)2NNH2 → SiHCl2NHN(CH3)2 + H2", "ωB97M-V": -69.0, "PW6B95-D3(BJ)": -66.9, "PBE0-D3(BJ)": -64.5, "r²SCAN-D4": -71.4}, {"member": "SiH2Cl2 + (CH3)3CNH2 → SiHCl2NHC(CH3)3 + H2", "ωB97M-V": -67.8, "PW6B95-D3(BJ)": -67.6, "PBE0-D3(BJ)": -63.7, "r²SCAN-D4": -69.2}, {"member": "SiH2Cl2 + Al(C2H5)3 → SiHCl2CH2CH3 + AlH(C2H5)2", "ωB97M-V": -25.1, "PW6B95-D3(BJ)": -23.6, "PBE0-D3(BJ)": -25.0, "r²SCAN-D4": -23.5}, {"member": "SiH2Cl2 + Al(CH3)3 → SiHCl2CH3 + AlH(CH3)2", "ωB97M-V": -16.0, "PW6B95-D3(BJ)": -14.7, "PBE0-D3(BJ)": -16.1, "r²SCAN-D4": -14.9}, {"member": "SiH2Cl2 + Al(N(CH3)2)3 → SiHCl2N(CH3)2 + AlH(N(CH3)2)2", "note": "Its own record has doubts.", "ωB97M-V": -2.0, "PW6B95-D3(BJ)": 0.5, "PBE0-D3(BJ)": -2.4, "r²SCAN-D4": 1.2}, {"member": "SiH2Cl2 + AlCl3 → SiHCl3 + AlHCl2", "ωB97M-V": 49.5, "PW6B95-D3(BJ)": 50.9, "PBE0-D3(BJ)": 50.3, "r²SCAN-D4": 52.9}, {"member": "SiH2Cl2 + AlI3 → SiHCl2I + AlHI2", "ωB97M-V": 62.3, "PW6B95-D3(BJ)": 64.6, "PBE0-D3(BJ)": 62.9, "r²SCAN-D4": 63.4}, {"member": "SiH2Cl2 + CH3C(O)OH → SiHCl2OC(CH3)(O) + H2", "ωB97M-V": -84.6, "PW6B95-D3(BJ)": -82.4, "PBE0-D3(BJ)": -75.2, "r²SCAN-D4": -87.7}, {"member": "SiH2Cl2 + CH3CH(CH3)OH → SiHCl2OCH(CH3)2 + H2", "ωB97M-V": -112.7, "PW6B95-D3(BJ)": -111.0, "PBE0-D3(BJ)": -104.5, "r²SCAN-D4": -116.4}, {"member": "SiH2Cl2 + CH3CH2OH → SiHCl2OCH2CH3 + H2", "ωB97M-V": -111.3, "PW6B95-D3(BJ)": -109.6, "PBE0-D3(BJ)": -103.2, "r²SCAN-D4": -115.6}, {"member": "SiH2Cl2 + CH3OH → SiHCl2OCH3 + H2", "ωB97M-V": -110.1, "PW6B95-D3(BJ)": -108.2, "PBE0-D3(BJ)": -101.6, "r²SCAN-D4": -114.4}, {"member": "SiH2Cl2 + CH3SH → SiHCl2SCH3 + H2", "ωB97M-V": -52.9, "PW6B95-D3(BJ)": -55.6, "PBE0-D3(BJ)": -56.3, "r²SCAN-D4": -59.9}, {"member": "SiH2Cl2 + H2O2 → SiHCl2OOH + H2", "ωB97M-V": -87.7, "PW6B95-D3(BJ)": -85.5, "PBE0-D3(BJ)": -78.6, "r²SCAN-D4": -95.2}, {"member": "SiH2Cl2 + HBr → SiHBrCl2 + H2", "ωB97M-V": -75.3, "PW6B95-D3(BJ)": -77.4, "PBE0-D3(BJ)": -76.0, "r²SCAN-D4": -80.9}, {"member": "SiH2Cl2 + HCOOH → SiHCl2OCHO + H2", "ωB97M-V": -80.3, "PW6B95-D3(BJ)": -77.9, "PBE0-D3(BJ)": -70.7, "r²SCAN-D4": -83.2}, {"member": "SiH2Cl2 + HCl → SiHCl3 + H2", "ωB97M-V": -82.5, "PW6B95-D3(BJ)": -83.5, "PBE0-D3(BJ)": -80.9, "r²SCAN-D4": -88.2}, {"member": "SiH2Cl2 + HI → SiHCl2I + H2", "ωB97M-V": -60.9, "PW6B95-D3(BJ)": -65.6, "PBE0-D3(BJ)": -65.6, "r²SCAN-D4": -67.7}, {"member": "SiH2Cl2 + HN(CH3)2 → SiHCl2N(CH3)2 + H2", "ωB97M-V": -68.6, "PW6B95-D3(BJ)": -66.8, "PBE0-D3(BJ)": -64.4, "r²SCAN-D4": -70.6}, {"member": "SiH2Cl2 + N2H4 → SiHCl2NHNH2 + H2", "ωB97M-V": -65.5, "PW6B95-D3(BJ)": -63.1, "PBE0-D3(BJ)": -60.8, "r²SCAN-D4": -69.1}, {"member": "SiH2Cl2 + PH3 → PH2SiHCl2 + H2", "ωB97M-V": -8.8, "PW6B95-D3(BJ)": -13.0, "PBE0-D3(BJ)": -17.0, "r²SCAN-D4": -17.4}, {"member": "SiH2Cl2 + Si(CH3)3(N(CH3)2) → SiHCl2N(CH3)2 + SiH(CH3)3", "note": "Its own record has doubts.", "ωB97M-V": -20.1, "PW6B95-D3(BJ)": -22.3, "PBE0-D3(BJ)": -21.9, "r²SCAN-D4": -21.5}, {"member": "SiH2Cl2 + Si2Cl6 → SiHCl2SiCl3 + SiHCl3", "ωB97M-V": 1.1, "PW6B95-D3(BJ)": 1.1, "PBE0-D3(BJ)": 1.2, "r²SCAN-D4": 1.1}, {"member": "SiH2Cl2 + Si2H6 → SiH3SiHCl2 + SiH4", "ωB97M-V": 0.1, "PW6B95-D3(BJ)": -0.1, "PBE0-D3(BJ)": 0.3, "r²SCAN-D4": 1.0}, {"member": "SiH2Cl2 + SiH2Cl2 → SiHCl2SiHCl2 + H2", "ωB97M-V": 21.7, "PW6B95-D3(BJ)": 13.3, "PBE0-D3(BJ)": 7.8, "r²SCAN-D4": 10.8}, {"member": "SiH2Cl2 + SiH2Cl2 → SiHCl3 + SiH3Cl", "ωB97M-V": -0.3, "PW6B95-D3(BJ)": 0.2, "PBE0-D3(BJ)": 0.0, "r²SCAN-D4": -0.5}, {"member": "SiH2Cl2 + SiH2I2 → SiHCl2I + SiH3I", "ωB97M-V": 0.6, "PW6B95-D3(BJ)": 1.6, "PBE0-D3(BJ)": 1.3, "r²SCAN-D4": 0.6}, {"member": "SiH2Cl2 + SiH3N(CH3)2 → SiHCl2N(CH3)2 + SiH4", "note": "Its own record has doubts.", "ωB97M-V": -33.7, "PW6B95-D3(BJ)": -32.9, "PBE0-D3(BJ)": -33.3, "r²SCAN-D4": -34.0}, {"member": "SiH2Cl2 + SiH4 → SiH3SiHCl2 + H2", "ωB97M-V": 18.4, "PW6B95-D3(BJ)": 10.7, "PBE0-D3(BJ)": 5.0, "r²SCAN-D4": 7.6}, {"member": "SiH2Cl2 + SiHCl3 → SiHCl2SiCl3 + H2", "ωB97M-V": 20.3, "PW6B95-D3(BJ)": 11.9, "PBE0-D3(BJ)": 6.4, "r²SCAN-D4": 9.5}, {"member": "SiH2Cl2 + Zn(C2H5)2 → SiHCl2CH2CH3 + ZnH(C2H5)", "ωB97M-V": -46.7, "PW6B95-D3(BJ)": -42.1, "PBE0-D3(BJ)": -44.5, "r²SCAN-D4": -43.3}], "agreement": {"margin": 4.0, "all methods": {"on_each_member's_sign": {"agree": 25, "disagree": 0, "too_close_to_tell": 5}, "on_each_pair's_order": {"agree": 398, "disagree": 2, "too_close_to_tell": 35}}, "PW6B95-D3(BJ) against ωB97M-V": {"on_each_member's_sign": {"agree": 25, "disagree": 0, "too_close_to_tell": 5}, "on_each_pair's_order": {"agree": 402, "disagree": 0, "too_close_to_tell": 33}, "mean_difference": -0.237, "mean_absolute_difference_as_percent_of_the_mean_size": 5.2, "mean_absolute_difference_in_changes_between_members_as_percent_of_their_mean_size": 6.4}, "PBE0-D3(BJ) against ωB97M-V": {"on_each_member's_sign": {"agree": 25, "disagree": 0, "too_close_to_tell": 5}, "on_each_pair's_order": {"agree": 398, "disagree": 2, "too_close_to_tell": 35}, "mean_difference": 0.563, "mean_absolute_difference_as_percent_of_the_mean_size": 9.5, "mean_absolute_difference_in_changes_between_members_as_percent_of_their_mean_size": 12.7}, "r²SCAN-D4 against ωB97M-V": {"on_each_member's_sign": {"agree": 25, "disagree": 0, "too_close_to_tell": 5}, "on_each_pair's_order": {"agree": 403, "disagree": 0, "too_close_to_tell": 32}, "mean_difference": -2.95, "mean_absolute_difference_as_percent_of_the_mean_size": 8.1, "mean_absolute_difference_in_changes_between_members_as_percent_of_their_mean_size": 8.7}}}, {"quantity": "the enthalpy of the fastest path's highest saddle over the free reactants at 298 K, in kJ/mol", "methods_and_checks": ["Single points in def2-TZVPD in PySCF, on ωB97X-D3(BJ) structures (or in a few cases ωB97X-V's) that the learned potential OrbMol-v2 proposed, with harmonic thermal terms. Each is one reaction of free molecules in the gas, which was listed by rule, and the pair may react faster in another way. Against measurements on small molecules, ωB97M-V missed three of our five marks. Its reaction enthalpies are off by 7 kJ/mol on average (8%) in 27 cases with no transition metal, which passed, and by 20 (24%) in 14 with one, which missed. Its 16 rates of abstraction are off threefold on average, which passed. Its 12 other rates are off twentyfold, and their changes between like cases by 106%, which missed. The worst are its only two of transition metals: Ti(NMe2)4 with NH3 is ten million times too slow, for no known reason, and Fe(CO)4 with H2, which changes spin, 20,000 times too fast. Its 20 activation energies are off by 7 kJ/mol (42%), which missed. In that order CCSD(T), which lacks that Ti case, is off by 6%, 16%, elevenfold, eightfold and 21%. Four more cases have no calculated rate. Nearly all the rates are of silanes and germanes, and none is of Mo, W, Ru, Rh or Ir, nor of an exchange between centres, a silylation, an addition to an oxo or a transfer of O."], "members": [{"member": "SiH2Cl2 + (CH3)2NNH2 → SiHCl2NHN(CH3)2 + H2", "ωB97M-V": 136.8, "PW6B95-D3(BJ)": 136.2, "PBE0-D3(BJ)": 123.5, "r²SCAN-D4": 120.9}, {"member": "SiH2Cl2 + (CH3)3CNH2 → SiHCl2NHC(CH3)3 + H2", "ωB97M-V": 128.8, "PW6B95-D3(BJ)": 126.8, "PBE0-D3(BJ)": 113.8, "r²SCAN-D4": 113.7}, {"member": "SiH2Cl2 + Al(C2H5)3 → SiHCl2CH2CH3 + AlH(C2H5)2", "ωB97M-V": 54.6, "PW6B95-D3(BJ)": 41.1, "PBE0-D3(BJ)": 37.4, "r²SCAN-D4": 41.9}, {"member": "SiH2Cl2 + Al(CH3)3 → SiHCl2CH3 + AlH(CH3)2", "ωB97M-V": 63.4, "PW6B95-D3(BJ)": 52.7, "PBE0-D3(BJ)": 46.7, "r²SCAN-D4": 49.0}, {"member": "SiH2Cl2 + Al(N(CH3)2)3 → SiHCl2N(CH3)2 + AlH(N(CH3)2)2", "note": "Its own record has doubts.", "ωB97M-V": -12.3, "PW6B95-D3(BJ)": -15.4, "PBE0-D3(BJ)": -17.1, "r²SCAN-D4": -12.3}, {"member": "SiH2Cl2 + AlCl3 → SiHCl3 + AlHCl2", "ωB97M-V": 63.7, "PW6B95-D3(BJ)": 55.7, "PBE0-D3(BJ)": 51.7, "r²SCAN-D4": 57.7}, {"member": "SiH2Cl2 + AlI3 → SiHCl2I + AlHI2", "ωB97M-V": 75.0, "PW6B95-D3(BJ)": 63.0, "PBE0-D3(BJ)": 58.4, "r²SCAN-D4": 68.5}, {"member": "SiH2Cl2 + CH3C(O)OH → SiHCl2OC(CH3)(O) + H2", "ωB97M-V": 74.9, "PW6B95-D3(BJ)": 71.3, "PBE0-D3(BJ)": 60.6, "r²SCAN-D4": 52.0}, {"member": "SiH2Cl2 + CH3CH(CH3)OH → SiHCl2OCH(CH3)2 + H2", "ωB97M-V": 101.2, "PW6B95-D3(BJ)": 100.2, "PBE0-D3(BJ)": 93.8, "r²SCAN-D4": 88.3}, {"member": "SiH2Cl2 + CH3CH2OH → SiHCl2OCH2CH3 + H2", "ωB97M-V": 103.0, "PW6B95-D3(BJ)": 102.1, "PBE0-D3(BJ)": 95.8, "r²SCAN-D4": 89.8}, {"member": "SiH2Cl2 + CH3OH → SiHCl2OCH3 + H2", "ωB97M-V": 107.7, "PW6B95-D3(BJ)": 108.3, "PBE0-D3(BJ)": 101.0, "r²SCAN-D4": 94.3}, {"member": "SiH2Cl2 + CH3SH → SiHCl2SCH3 + H2", "ωB97M-V": 175.9, "PW6B95-D3(BJ)": 164.8, "PBE0-D3(BJ)": 149.9, "r²SCAN-D4": 148.4}, {"member": "SiH2Cl2 + H2O2 → SiHCl2OOH + H2", "ωB97M-V": 128.6, "PW6B95-D3(BJ)": 126.2, "PBE0-D3(BJ)": 117.8, "r²SCAN-D4": 105.5}, {"member": "SiH2Cl2 + HBr → SiHBrCl2 + H2", "ωB97M-V": 151.9, "PW6B95-D3(BJ)": 141.4, "PBE0-D3(BJ)": 130.5, "r²SCAN-D4": 127.6}, {"member": "SiH2Cl2 + HCOOH → SiHCl2OCHO + H2", "ωB97M-V": 89.6, "PW6B95-D3(BJ)": 86.3, "PBE0-D3(BJ)": 75.8, "r²SCAN-D4": 67.6}, {"member": "SiH2Cl2 + HCl → SiHCl3 + H2", "ωB97M-V": 153.4, "PW6B95-D3(BJ)": 145.1, "PBE0-D3(BJ)": 134.7, "r²SCAN-D4": 130.1}, {"member": "SiH2Cl2 + HI → SiHCl2I + H2", "ωB97M-V": 161.5, "PW6B95-D3(BJ)": 147.9, "PBE0-D3(BJ)": 135.7, "r²SCAN-D4": 135.0}, {"member": "SiH2Cl2 + HN(CH3)2 → SiHCl2N(CH3)2 + H2", "ωB97M-V": 111.6, "PW6B95-D3(BJ)": 112.8, "PBE0-D3(BJ)": 98.9, "r²SCAN-D4": 96.4}, {"member": "SiH2Cl2 + N2H4 → SiHCl2NHNH2 + H2", "ωB97M-V": 126.4, "PW6B95-D3(BJ)": 124.6, "PBE0-D3(BJ)": 110.4, "r²SCAN-D4": 105.9}, {"member": "SiH2Cl2 + PH3 → PH2SiHCl2 + H2", "ωB97M-V": 233.0, "PW6B95-D3(BJ)": 216.1, "PBE0-D3(BJ)": 198.0, "r²SCAN-D4": 198.2}, {"member": "SiH2Cl2 + Si(CH3)3(N(CH3)2) → SiHCl2N(CH3)2 + SiH(CH3)3", "note": "Its own record has doubts.", "ωB97M-V": 90.5, "PW6B95-D3(BJ)": 82.9, "PBE0-D3(BJ)": 80.1, "r²SCAN-D4": 84.9}, {"member": "SiH2Cl2 + Si2Cl6 → SiHCl2SiCl3 + SiHCl3", "ωB97M-V": 269.9, "PW6B95-D3(BJ)": 249.5, "PBE0-D3(BJ)": 249.6, "r²SCAN-D4": 258.8}, {"member": "SiH2Cl2 + Si2H6 → SiH3SiHCl2 + SiH4", "ωB97M-V": 248.4, "PW6B95-D3(BJ)": 227.9, "PBE0-D3(BJ)": 222.9, "r²SCAN-D4": 230.5}, {"member": "SiH2Cl2 + SiH2Cl2 → SiHCl2SiHCl2 + H2", "ωB97M-V": 280.2, "PW6B95-D3(BJ)": 263.2, "PBE0-D3(BJ)": 246.4, "r²SCAN-D4": 248.4}, {"member": "SiH2Cl2 + SiH2Cl2 → SiHCl3 + SiH3Cl", "ωB97M-V": 170.3, "PW6B95-D3(BJ)": 158.1, "PBE0-D3(BJ)": 153.9, "r²SCAN-D4": 158.8}, {"member": "SiH2Cl2 + SiH2I2 → SiHCl2I + SiH3I", "ωB97M-V": 173.2, "PW6B95-D3(BJ)": 157.6, "PBE0-D3(BJ)": 152.6, "r²SCAN-D4": 158.2}, {"member": "SiH2Cl2 + SiH3N(CH3)2 → SiHCl2N(CH3)2 + SiH4", "note": "Its own record has doubts.", "ωB97M-V": 68.3, "PW6B95-D3(BJ)": 63.6, "PBE0-D3(BJ)": 57.6, "r²SCAN-D4": 61.5}, {"member": "SiH2Cl2 + SiH4 → SiH3SiHCl2 + H2", "ωB97M-V": 278.3, "PW6B95-D3(BJ)": 262.5, "PBE0-D3(BJ)": 246.1, "r²SCAN-D4": 248.1}, {"member": "SiH2Cl2 + SiHCl3 → SiHCl2SiCl3 + H2", "ωB97M-V": 279.4, "PW6B95-D3(BJ)": 263.6, "PBE0-D3(BJ)": 246.0, "r²SCAN-D4": 249.3}, {"member": "SiH2Cl2 + Zn(C2H5)2 → SiHCl2CH2CH3 + ZnH(C2H5)", "ωB97M-V": 98.9, "PW6B95-D3(BJ)": 91.6, "PBE0-D3(BJ)": 85.7, "r²SCAN-D4": 86.5}], "agreement": {"margin": 4.0, "all methods": {"on_each_member's_sign": {"agree": 30, "disagree": 0}, "on_each_pair's_order": {"agree": 405, "disagree": 8, "too_close_to_tell": 22}}, "PW6B95-D3(BJ) against ωB97M-V": {"on_each_member's_sign": {"agree": 30, "disagree": 0}, "on_each_pair's_order": {"agree": 418, "disagree": 0, "too_close_to_tell": 17}, "mean_difference": -8.61, "mean_absolute_difference_as_percent_of_the_mean_size": 6.2, "mean_absolute_difference_in_changes_between_members_as_percent_of_their_mean_size": 9.0}, "PBE0-D3(BJ) against ωB97M-V": {"on_each_member's_sign": {"agree": 30, "disagree": 0}, "on_each_pair's_order": {"agree": 412, "disagree": 0, "too_close_to_tell": 23}, "mean_difference": -17.6, "mean_absolute_difference_as_percent_of_the_mean_size": 12.5, "mean_absolute_difference_in_changes_between_members_as_percent_of_their_mean_size": 11.1}, "r²SCAN-D4 against ωB97M-V": {"on_each_member's_sign": {"agree": 30, "disagree": 0}, "on_each_pair's_order": {"agree": 408, "disagree": 6, "too_close_to_tell": 21}, "mean_difference": -17.4, "mean_absolute_difference_as_percent_of_the_mean_size": 12.4, "mean_absolute_difference_in_changes_between_members_as_percent_of_their_mean_size": 11.8}}}]}